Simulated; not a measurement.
{"formula": "Ba2As2Te5", "space_group": "P2_1", "property": "Bader charges", "method": {"name": "r²SCAN+rVV10, with Bader's analysis of the density", "program": "our DFT code", "known_error": "In our tests on over 100 crystals, our DFT code's and VASP's mean charges of an element differed by 0.01 e in the median, and by about 0.3 e at most, in perchlorates, where our DFT code's match a calculation with all the electrons."}, "notes": ["Sites are numbered by element in the order of the structure's list, and are given only where an element's atoms differ by 0.05 e or more.", "A Bader charge is not an oxidation state: in a salt it's usually smaller, and in an alloy it also counts how the atoms share the space.", "Our own script averages the atoms' charges, and gives any maximum of the density on a bond between two like atoms of a non-metal or metalloid to those atoms.", "The values leave out spin–orbit coupling."], "caution": "The crystal's structure or ground state is in some doubt; see the notes after the results.", "structure": {"cell": {"a": 9.91, "b": 13.246, "c": 10.715, "beta": 117.32}, "sites": [["Ba", "2a", 0.0798, 0, 0.1427], ["Ba", "2a", 0.1772, 0.3447, 0.3442], ["Ba", "2a", 0.3266, 0.8429, 0.6456], ["Ba", "2a", 0.4158, 0.4924, 0.8421], ["As", "2a", 0.0375, 0.5694, 0.5067], ["As", "2a", 0.212, 0.2694, 1.0005], ["As", "2a", 0.2245, 0.1498, 0.7455], ["As", "2a", 0.3901, 0.6938, 0.2596], ["Te", "2a", 0.0573, 0.3831, 0.6121], ["Te", "2a", 0.0633, 0.75, 0.0242], ["Te", "2a", 0.1126, 0.6684, 0.7392], ["Te", "2a", 0.2016, 0.9782, 0.8623], ["Te", "2a", 0.2725, 0.5958, 0.4633], ["Te", "2a", 0.2999, 0.4516, 0.1067], ["Te", "2a", 0.332, 0.1079, 0.5641], ["Te", "2a", 0.3772, 0.1716, 0.237], ["Te", "2a", 0.4388, 0.8742, 0.3719], ["Te", "2a", 0.4974, 0.7214, 0.0693]], "relaxed_in": "r²SCAN+rVV10", "starting_structure": "a guess, made by putting other elements into another crystal's structure, and relaxing or resizing it with learned potentials"}, "values": {"mean_charges_e": {"Ba": 1.42, "As": 0.07, "Te": -0.6}, "charges_of_unlike_sites_e": {"As1": -0.02, "As2": 0.0, "As3": 0.14, "As4": 0.16, "Te1": -0.71, "Te2": -0.55, "Te3": -0.66, "Te4": -0.71, "Te5": -0.54, "Te6": -0.7, "Te7": -0.36, "Te8": -0.68, "Te9": -0.71, "Te10": -0.35}, "mean_basin_volumes_Å3": {"Ba": 28.5, "As": 23.2, "Te": 41.8}}, "ground_state": {"method": "r²SCAN+rVV10", "program": "our DFT code", "energy_above_hull_meV_per_atom": 6, "magnetic_order": "none"}, "notes_on_the_results": {"notes": ["The remaining notes are on the crystal's structure and ground state.", "The ground state's band edges weren't searched for again with spin–orbit coupling, so its gap with that may be too wide.", "In r²SCAN+rVV10, a gap as narrow as this crystal's is often half the real one, or less."]}, "run_times": {"this_property": ["Our DFT code, r²SCAN+rVV10 single point with Bader charges (36 atoms, 45 k-points): 3.0 min on 16 vCPUs (Intel Xeon)."]}}